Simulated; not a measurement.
{"material": "amorphous Si₆₅Y₂₅La₁₀ oxynitride with 36% N", "family": "silicate, aluminate and oxynitride glasses", "design": {"Al": 0, "Mg": 0, "Sr": 0, "La": 10, "Y": 25, "Sc": 0, "Ta": 0, "Ti": 0, "nitrogen": 36}, "nominal_atomic_percent": {"Si": 25.52, "Y": 9.82, "La": 3.93, "O": 38.87, "N": 21.86}, "method": "One small cell of this glass, which a learned potential quenched from the melt. r²SCAN in the DFT code relaxed the atoms without spin, in a cell whose volume the potential had set, and HSE06 was run on the result. A gap lies between a cell's highest filled and lowest empty levels at Γ, so tail and defect states count. The formation energy is from the elements' crystals and O₂ and N₂ molecules, with no correction. The quench is many orders of magnitude faster than any real melt's, and the glass has no hydrogen or pores, so a deposited film may be denser or lighter. This composition may crystallise, unmix or lose nitrogen when it is really melted.", "check_against_measurements": "None of these values has been checked against measurements.", "atoms_in_the_cell": {"La": 3, "N": 17, "O": 31, "Si": 20, "Y": 8}, "shows_crystalline_order": false, "formation_energy_ev_per_atom": -2.497, "r2scan_gap_ev": 3.551, "hse06_gap_ev": 4.61, "relaxation": {"converged": true, "steps": 9, "energy_change_ev": -0.159, "largest_force_left_ev_per_angstrom": 0.053}, "structure_from_the_learned_potential": {"cubic_cell_side_angstrom": 10.148, "positions_angstrom": {"La": [[9.645, 0.117, 9.426], [0.573, 6.701, 2.632], [4.628, 6.073, 2.405]], "N": [[4.087, 6.097, 5.963], [8.487, 7.252, 2.878], [7.204, 2.404, 3.244], [7.702, 10.025, 6.085], [0.034, 8.809, 5.518], [10.119, 1.115, 6.734], [1.754, 5.414, 9.254], [5.537, 2.049, 9.565], [1.884, 2.352, 8.482], [8.677, 4.806, 4.365], [2.426, 2.109, 5.684], [8.434, 8.56, 0.323], [0.694, 3.97, 6.955], [2.546, 8.422, 6.708], [3.008, 0.077, 9.109], [5.506, 8.153, 5.958], [9.135, 6.113, 9.176]], "O": [[1.159, 8.153, 9.082], [8.151, 2.727, 5.786], [6.291, 6.155, 4.22], [1.303, 8.927, 2.963], [6.159, 7.96, 1.721], [1.821, 4.735, 2.839], [3.563, 8.115, 4.094], [4.169, 3.759, 8.323], [1.057, 1.176, 0.715], [0.413, 6.666, 7.136], [10.062, 3.533, 9.601], [3.065, 0.523, 3.295], [8.152, 7.127, 5.603], [9.325, 4.746, 1.489], [7.556, 3.942, 9.566], [4.815, 4.752, 0.45], [9.914, 2.378, 3.655], [7.949, 1.669, 8.212], [1.464, 6.528, 4.865], [5.658, 0.737, 1.901], [6.543, 5.488, 6.881], [6.485, 7.186, 9.15], [7.947, 1.581, 0.634], [5.57, 9.98, 7.95], [3.184, 2.573, 0.545], [8.611, 8.386, 7.871], [3.546, 8.447, 1.558], [3.845, 7.743, 9.021], [8.016, 9.908, 2.536], [5.199, 0.808, 5.644], [4.295, 4.011, 3.738]], "Si": [[1.109, 7.641, 5.993], [1.191, 2.303, 6.839], [5.776, 6.403, 5.788], [8.04, 7.524, 9.203], [4.479, 3.315, 9.901], [8.454, 3.113, 4.12], [2.926, 9.103, 2.879], [6.018, 9.732, 6.407], [7.958, 6.299, 4.104], [2.308, 1.419, 9.851], [8.687, 8.605, 6.199], [1.224, 3.965, 8.593], [2.663, 8.683, 8.473], [7.149, 2.332, 9.517], [0.673, 6.581, 8.764], [7.222, 1.144, 2.137], [7.73, 8.385, 1.888], [8.94, 4.66, 10.09], [8.467, 1.355, 6.633], [3.816, 7.788, 5.707]], "Y": [[8.795, 4.995, 6.647], [0.959, 0.541, 4.51], [5.143, 9.306, 0.077], [0.766, 3.209, 1.816], [4.124, 1.604, 7.482], [4.817, 1.917, 3.703], [4.824, 5.88, 8.481], [2.56, 4.493, 4.999]]}}, "structure_relaxed_by_dft": {"cubic_cell_side_angstrom": 10.148, "positions_angstrom": {"La": [[9.651, 0.094, 9.442], [0.602, 6.766, 2.545], [4.596, 6.004, 2.43]], "N": [[4.068, 6.09, 5.888], [8.483, 7.225, 2.862], [7.193, 2.381, 3.245], [7.694, 10.012, 6.121], [0.013, 8.811, 5.523], [10.134, 1.116, 6.745], [1.837, 5.459, 9.154], [5.562, 2.099, 9.556], [1.896, 2.374, 8.461], [8.638, 4.79, 4.399], [2.429, 2.118, 5.687], [8.414, 8.553, 0.331], [0.666, 3.963, 6.933], [2.53, 8.395, 6.697], [2.972, 0.083, 9.098], [5.491, 8.141, 6.028], [9.182, 6.13, 9.227]], "O": [[1.16, 8.153, 9.068], [8.142, 2.704, 5.792], [6.285, 6.161, 4.213], [1.315, 8.967, 3.002], [6.146, 7.977, 1.732], [1.864, 4.813, 2.791], [3.594, 8.175, 4.104], [4.141, 3.77, 8.311], [1.052, 1.203, 0.714], [0.376, 6.664, 7.106], [0.013, 3.577, 9.641], [3.088, 0.547, 3.276], [8.13, 7.111, 5.606], [9.36, 4.728, 1.524], [7.629, 3.938, 9.592], [4.805, 4.763, 0.44], [9.917, 2.402, 3.676], [7.975, 1.671, 8.221], [1.464, 6.563, 4.815], [5.657, 0.716, 1.879], [6.503, 5.48, 6.879], [6.482, 7.112, 9.201], [7.953, 1.545, 0.629], [5.574, 9.986, 7.992], [3.193, 2.58, 0.52], [8.572, 8.332, 7.883], [3.501, 8.425, 1.566], [3.854, 7.773, 9.007], [7.999, 9.899, 2.548], [5.2, 0.793, 5.667], [4.272, 3.996, 3.703]], "Si": [[1.089, 7.636, 5.967], [1.192, 2.311, 6.832], [5.759, 6.407, 5.779], [8.027, 7.487, 9.224], [4.481, 3.334, 9.876], [8.437, 3.094, 4.127], [2.932, 9.129, 2.892], [6.01, 9.729, 6.451], [7.949, 6.294, 4.1], [2.288, 1.441, 9.831], [8.676, 8.588, 6.217], [1.255, 3.997, 8.553], [2.658, 8.688, 8.453], [7.177, 2.34, 9.523], [0.688, 6.578, 8.724], [7.21, 1.128, 2.132], [7.716, 8.382, 1.906], [9.003, 4.657, 10.116], [8.483, 1.331, 6.646], [3.815, 7.787, 5.696]], "Y": [[8.76, 4.969, 6.651], [0.979, 0.547, 4.545], [5.118, 9.247, 0.113], [0.806, 3.232, 1.84], [4.128, 1.602, 7.484], [4.822, 1.894, 3.718], [4.78, 5.883, 8.457], [2.53, 4.493, 4.988]]}}, "run_times": ["a learned potential's quench at 7 K/ps in LAMMPS, 4 melts to a run, 4 runs (397 to 400 atoms): 3,405 to 3,436 s each on 4 vCPUs (AMD EPYC).", "a learned potential's quench of 6 small cells in LAMMPS (79 atoms): 162 s on 4 vCPUs (AMD EPYC).", "r²SCAN relaxation, 6 runs (79 atoms): 19 to 57 s each on 16 vCPUs (AMD EPYC).", "r²SCAN single point, 6 runs (79 atoms): 6 to 9 s each on 16 vCPUs (AMD EPYC).", "HSE06 single point, 6 runs (79 atoms): 12 to 19 s each on 16 vCPUs (AMD EPYC, Intel Xeon)."]}